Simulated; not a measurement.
{"material": "Pm-3m NbIr₃(110) on F-43m NdPdBi(110)", "family": "metals on semiconductors and insulators", "design": {"substrate": "NdPdBi", "film": "NbIr3", "fit": 1}, "method": "One abrupt interface between two stoichiometric slabs in vacuum, at 0 K, with the film strained to the substrate. Indices are on the axes of each space group's standard setting. Each crystal was relaxed beforehand in r²SCAN+rVV10 in VASP. The learned potential PET-MAD ranked its faces and endings, and with D3 chose the arrangement, and but for magnetic metals and some other magnets set the film's thinning and inner displacements and each slab's far face, which DFT holds as they are. r²SCAN+rVV10 in our DFT code (PAW, 480 eV, dipole correction) relaxed up to 6 Å on each side of the interface, and the same atoms of each slab alone, for up to three pairs of endings. The values are those of the pair with the highest work of separation less the cost of its two cuts, which is the potential's less what the bare slabs gain in DFT. Band edges are those of the unstrained bulk crystals in HSE06, plus any spin–orbit shift from r²SCAN in VASP, lined up by the atoms' potentials in each slab's middle, and followed to the interface along any field there.", "check_against_measurements": {"summary": "The barriers were compared with published measurements on 249 pairs, whatever face was measured and with a pair's two barriers related by its measured gap, and were 0.45 eV off for electrons and 0.53 for holes (root mean square), with the largest misses on wide gaps. Their differences between two substrates under one metal beat predicting none, though for electrons only narrowly without the gaps of over 5 eV, but those between two metals on one substrate didn't: they were 0.44 eV off against 0.38, though 70% of those measured at 0.2 eV or more had the right sign. The works were compared with those of 62 pairs, mostly from liquid drops on ceramics or glass and then raised by 28% (the median by which the solid metals' calculated surface energies exceed their liquids' measured surface tensions), and were 0.76 J/m² too high on average, most of all on nitrides, SiC and diamond, and their differences were worse than predicting none (1.04 against 0.54 J/m²). The dipole is unchecked. Where two metals' barriers were calculated to differ by 0.65 eV or more, the measured difference was typically a third of that, so a ranking of metals is the calculation's, and may not hold in real contacts. The 25 electron barriers that were calculated at 0.6 eV or less, with 1.5 eV or more for holes, were 0.5 eV too low on average. About a fifth of the library was added after this comparison: most of its magnets, ordered alloys and semimetals, every crystal of over 24 atoms, and those with Pr, Nd or a noble gas. Eleven electron barriers with those metals, seven of them Cr's, were then 0.77 eV off, or 0.43 without Cr on BN, which was 2.2 eV too low. Three more were stopped unfinished.", "properties": {"electron barrier": {"bar": "missed, with an error in a change of substrate of 0.63 eV, against a bar of 0.40 and 1.31 for predicting no change", "least_change_taken_as_resolved": "0.65 eV"}, "hole barrier": {"bar": "missed, with an error in a change of substrate of 0.80 eV, against a bar of 0.40 and 1.71 for predicting no change", "least_change_taken_as_resolved": "0.8 eV"}}, "failed": {"a barrier's change between two metals on one substrate": "an error of 0.44 eV, against a bar of 0.40 and 0.38 for predicting no change", "work of separation": "an error in a change of 1.04 J/m², against a bar of 0.45 and 0.54 for predicting no change"}}, "known_limit": "Against measurements of liquid metals on crystals with a gap, this method's works of separation did worse than predicting no change. They are those of ideal, clean faces, and can be many times the measured ones, above all on diamond, SiC and nitrides.", "warnings": ["Spin–orbit coupling may close or invert NdPdBi's gap, which these edges don't allow for, so they may be out by a few tenths of an eV.", "The 4f electrons of Nd are held in the core, as for a trivalent atom, by pslibrary's PAW files with an added f projector that was set by agreement with VASP.", "In real NdPdBi, 4f levels can lie inside this gap, which may then be narrower, and neither code has them.", "Nothing tests how far the two crystals would react in time, or whether this interface could be grown. Other faces, endings or oxygen contents can give very different values."], "caution": "Some of these results are doubtful; see the notes after them.", "substrate": {"formula": "NdPdBi", "space_group": "F-43m", "lattice_lengths_A": [6.797, 6.797, 6.797], "face": "(110)", "cells_in_the_ending": 1, "outer_planes_before_relaxing": "NdPdBi, NdPdBi at 2.4 Å", "on_the_relaxed_bare_face": "each element's outermost atom lies at a depth of 0.0 Å for Bi, 0.2 Å for Nd and 0.3 Å for Pd", "hse06_gap_eV": 0.21, "r2scan_rvv10_gap_without_spin_orbit_coupling_eV": 0.22, "spin_orbit_coupling_included": true, "bare_ionisation_energy_eV": 3.49, "bare_electron_affinity_eV": 3.27}, "film": {"formula": "NbIr3", "space_group": "Pm-3m", "lattice_lengths_A": [3.888, 3.888, 3.888], "face": "(110)", "cells_in_the_ending": 1, "outer_planes_before_relaxing": "Ir₂, NbIr at 1.4 Å, Ir₂ at 2.7 Å", "on_the_relaxed_bare_face": "each element's outermost atom lies at a depth of 0.0 Å for Ir and 1.2 Å for Nb", "note": "The lattice lengths are the unstrained crystal's, and the bare levels the strained film's.", "bare_work_function_eV": 4.59}, "fit": "3 cells of NbIr₃(110) on 2 of NdPdBi(110), with [1-11] along [001], in 65.3 Å² and 120 atoms; the film is strained by +0.9% and +0.9% in the plane and −0.2% along its normal", "values": {"electron_barrier_eV": 0.29, "hole_barrier_eV": -0.08, "work_of_separation_J_per_m2": 3.3, "shortest_distance_across_A": 2.71, "interface_dipole_eV": 1.03}, "standard_errors": {"electron_barrier_eV": 0.2, "hole_barrier_eV": 0.2, "interface_dipole_eV": 0.2}, "definitions": {"electron_barrier_eV": "The substrate's conduction edge less the Fermi level.", "hole_barrier_eV": "The Fermi level less the substrate's valence edge.", "work_of_separation_J_per_m2": "The energy to part the interface into two relaxed slabs, with the film still strained.", "shortest_distance_across_A": "The shortest distance between an atom of the substrate and one of the film.", "interface_dipole_eV": "How far joining raises the film's levels against the substrate's, from where a common vacuum level puts them.", "standard_errors": "Rough allowances for tied endings, a field in a slab, charge in r²SCAN's bands or a semimetal's gap on the k-mesh. They aren't statistical, and leave out the method's own error."}, "search": ["the learned potential PET-MAD, with D3's dispersion, relaxed 32 placings of 2 pairs of endings, and has a work of separation of 3.33 J/m² for this one", "NdPdBi ends, before relaxing and in one cell of its face, in NdPdBi, NdPdBi at 2.4 Å", "NbIr₃ ends, before relaxing and in one cell of its face, in Ir₂, NbIr at 1.4 Å, Ir₂ at 2.7 Å", "the potential has no spin, and was given La in place of Nd"], "other_endings": ["in the same DFT with NbIr₃ ending in NbIr, Ir₂ at 1.4 Å, NbIr at 2.7 Å, which ranks 0.60 J/m² behind: electron barrier 0.35 eV, hole barrier −0.14 eV, dipole +0.33 eV and work of separation 2.70 J/m², with a bare work function of 3.95 eV for NbIr₃ and Ir–Pd nearest across (its joined cell's furthest atom, of Pd, moved 1.13 Å; less sure, for charge in r²SCAN's own bands and a negative barrier)"], "bonding": "shortest distance across 2.71 Å (Ir–Bi, the film's atom first); contacts within 1.17 times their covalent radii and 0.7 Å of both atoms' shortest: Ir–Bi 6.1 per nm² at 2.71–2.74 Å, Ir–Pd 9.2 per nm² at 2.76–3.14 Å, Nb–Pd 1.5 per nm² at 2.84 Å, Ir–Nd 13.8 per nm² at 2.95–3.30 Å, Nb–Nd 1.5 per nm² at 3.34 Å", "structure": {"cell_A": [[0.0, 6.797, 0.0], [-9.612, 0.0, 0.0], [0.0, 0.0, 50.4]], "symbols": "Nd Pd Bi Nd Pd Bi Nd Pd Bi Nd Pd Bi Nd Pd Bi Nd Pd Bi Nd Pd Bi Nd Pd Bi Nd Pd Bi Nd Pd Bi Nd Pd Bi Nd Pd Bi Nd Pd Bi Nd Pd Bi Nd Pd Bi Nd Pd Bi Nd Pd Bi Nd Pd Bi Nd Pd Bi Nd Pd Bi Nb Ir Ir Ir Nb Ir Ir Ir Nb Ir Ir Ir Nb Ir Ir Ir Nb Ir Ir Ir Nb Ir Ir Ir Nb Ir Ir Ir Nb Ir Ir Ir Nb Ir Ir Ir Nb Ir Ir Ir Nb Ir Ir Ir Nb Ir Ir Ir Nb Ir Ir Ir Nb Ir Ir Ir Nb Ir Ir Ir", "substrate_atoms": 60, "positions_from_the_learned_potential_A": [[-2.4, 3.41, 7.24], [-9.61, 5.11, 7.44], [-2.4, 0.02, 7.16], [-4.81, 6.79, 9.62], [-2.4, 1.71, 9.65], [-0.0, 3.36, 9.68], [-2.4, 3.4, 12.1], [-4.81, 5.1, 12.1], [-2.4, 0.0, 12.1], [-4.81, 0.0, 14.5], [-2.4, 1.7, 14.5], [-4.81, 3.4, 14.5], [-2.4, 3.4, 16.91], [-4.81, 5.1, 16.91], [-2.4, 0.0, 16.91], [-4.81, 0.0, 19.31], [-2.4, 1.7, 19.31], [-4.81, 3.4, 19.31], [-2.4, 3.4, 21.71], [-4.81, 5.1, 21.71], [-2.4, 0.0, 21.71], [-4.81, 0.0, 24.12], [-2.4, 1.7, 24.12], [-4.81, 3.4, 24.12], [-2.42, 3.35, 26.6], [-4.79, 5.19, 26.48], [-2.4, 0.0, 26.55], [-4.63, 6.62, 29.27], [-2.61, 2.01, 29.5], [-4.91, 3.38, 28.83], [-7.21, 3.41, 7.24], [-4.8, 5.11, 7.44], [-7.21, 0.02, 7.16], [-0.0, 6.79, 9.62], [-7.21, 1.71, 9.65], [-4.81, 3.36, 9.68], [-7.21, 3.4, 12.1], [0.0, 5.1, 12.1], [-7.21, 0.0, 12.1], [0.0, 0.0, 14.5], [-7.21, 1.7, 14.5], [0.0, 3.4, 14.5], [-7.21, 3.4, 16.91], [0.0, 5.1, 16.91], [-7.21, 0.0, 16.91], [0.0, 0.0, 19.31], [-7.21, 1.7, 19.31], [0.0, 3.4, 19.31], [-7.21, 3.4, 21.71], [0.0, 5.1, 21.71], [-7.21, 0.0, 21.71], [0.0, 0.0, 24.12], [-7.21, 1.7, 24.12], [0.0, 3.4, 24.12], [-7.21, 3.39, 26.51], [-0.03, 5.13, 26.45], [-7.19, 0.02, 26.63], [-0.02, 6.59, 29.09], [-7.24, 1.62, 29.11], [-9.54, 3.24, 28.82], [-6.09, 4.28, 43.24], [-7.7, 2.01, 43.23], [-6.9, 6.54, 42.11], [-8.49, 4.29, 42.11], [-7.7, 2.02, 40.65], [-6.1, 4.28, 40.67], [-8.5, 4.28, 39.29], [-6.89, 6.54, 39.29], [-6.09, 4.28, 37.91], [-7.7, 2.02, 37.91], [-6.89, 6.55, 36.54], [-8.5, 4.28, 36.54], [-7.69, 2.02, 35.13], [-6.09, 4.28, 35.16], [-8.49, 4.27, 33.82], [-6.88, 6.55, 33.83], [-6.09, 4.31, 32.34], [-7.69, 2.03, 32.45], [-7.0, 6.54, 31.13], [-8.5, 4.32, 31.12], [-9.29, 6.55, 43.24], [-1.29, 4.28, 43.23], [-0.49, 2.0, 42.11], [-2.08, 6.56, 42.11], [-1.29, 4.28, 40.65], [-9.3, 6.55, 40.67], [-2.09, 6.55, 39.29], [-0.49, 2.01, 39.29], [-9.3, 6.55, 37.91], [-1.29, 4.28, 37.91], [-0.49, 2.02, 36.54], [-2.09, 6.55, 36.54], [-1.29, 4.28, 35.13], [-9.3, 6.55, 35.19], [-2.11, 6.55, 33.84], [-0.49, 2.02, 33.84], [-9.3, 6.53, 32.44], [-1.29, 4.28, 32.45], [-0.47, 2.0, 31.19], [-2.08, 6.56, 31.14], [-2.89, 2.02, 43.24], [-4.49, 6.54, 43.23], [-3.7, 4.27, 42.11], [-5.28, 2.02, 42.11], [-4.49, 6.55, 40.65], [-2.89, 2.02, 40.67], [-5.29, 2.02, 39.29], [-3.69, 4.28, 39.29], [-2.89, 2.02, 37.91], [-4.49, 6.55, 37.91], [-3.69, 4.28, 36.54], [-5.29, 2.02, 36.54], [-4.49, 6.55, 35.16], [-2.89, 2.02, 35.18], [-5.28, 2.01, 33.83], [-3.69, 4.28, 33.81], [-2.87, 2.01, 32.35], [-4.51, 6.54, 32.47], [-3.65, 4.29, 31.09], [-5.34, 2.02, 31.16]], "relaxed_positions_A": [[-2.4, 3.41, 7.24], [-9.61, 5.11, 7.44], [-2.4, 0.02, 7.16], [-4.81, 6.79, 9.62], [-2.4, 1.71, 9.65], [-0.0, 3.36, 9.68], [-2.4, 3.4, 12.1], [-4.81, 5.1, 12.1], [-2.4, 0.0, 12.1], [-4.81, 0.0, 14.5], [-2.4, 1.7, 14.5], [-4.81, 3.4, 14.5], [-2.4, 3.4, 16.91], [-4.81, 5.1, 16.91], [-2.4, 0.0, 16.91], [-4.81, 0.0, 19.31], [-2.4, 1.7, 19.31], [-4.81, 3.4, 19.31], [-2.4, 3.4, 21.71], [-4.81, 5.1, 21.71], [-2.4, 0.0, 21.71], [-4.81, 0.0, 24.12], [-2.4, 1.7, 24.12], [-4.81, 3.4, 24.12], [-2.42, 3.39, 26.55], [-4.8, 5.13, 26.46], [-2.41, 0.02, 26.59], [-4.64, 6.6, 29.21], [-2.62, 2.0, 29.44], [-4.91, 3.38, 28.79], [-7.21, 3.41, 7.24], [-4.8, 5.11, 7.44], [-7.21, 0.02, 7.16], [-0.0, 6.79, 9.62], [-7.21, 1.71, 9.65], [-4.81, 3.36, 9.68], [-7.21, 3.4, 12.1], [0.0, 5.1, 12.1], [-7.21, 0.0, 12.1], [0.0, 0.0, 14.5], [-7.21, 1.7, 14.5], [0.0, 3.4, 14.5], [-7.21, 3.4, 16.91], [0.0, 5.1, 16.91], [-7.21, 0.0, 16.91], [0.0, 0.0, 19.31], [-7.21, 1.7, 19.31], [0.0, 3.4, 19.31], [-7.21, 3.4, 21.71], [0.0, 5.1, 21.71], [-7.21, 0.0, 21.71], [0.0, 0.0, 24.12], [-7.21, 1.7, 24.12], [0.0, 3.4, 24.12], [-7.23, 3.4, 26.49], [-0.01, 5.11, 26.42], [-7.18, 0.02, 26.6], [0.04, 6.64, 29.02], [-7.24, 1.69, 29.02], [-9.6, 3.3, 28.77], [-6.08, 4.28, 43.17], [-7.69, 2.01, 43.16], [-6.89, 6.53, 42.03], [-8.48, 4.28, 42.03], [-7.69, 2.01, 40.58], [-6.09, 4.27, 40.59], [-8.49, 4.28, 39.21], [-6.89, 6.54, 39.21], [-6.08, 4.28, 37.84], [-7.69, 2.01, 37.84], [-6.89, 6.54, 36.47], [-8.49, 4.28, 36.47], [-7.68, 2.02, 35.06], [-6.08, 4.28, 35.09], [-8.48, 4.27, 33.77], [-6.87, 6.54, 33.77], [-6.12, 4.32, 32.23], [-7.67, 2.04, 32.39], [-6.98, 6.58, 31.07], [-8.53, 4.32, 31.06], [-9.28, 6.54, 43.17], [-1.28, 4.27, 43.16], [-0.48, 2.0, 42.03], [-2.07, 6.55, 42.03], [-1.28, 4.27, 40.58], [-9.29, 6.54, 40.59], [-2.08, 6.54, 39.21], [-0.48, 2.01, 39.21], [-9.29, 6.54, 37.84], [-1.28, 4.28, 37.84], [-0.48, 2.01, 36.47], [-2.08, 6.54, 36.47], [-1.29, 4.27, 35.05], [-9.29, 6.54, 35.12], [-2.09, 6.55, 33.78], [-0.47, 2.01, 33.78], [-9.3, 6.53, 32.35], [-1.3, 4.28, 32.39], [-0.44, 1.98, 31.12], [-2.07, 6.52, 31.08], [-2.88, 2.01, 43.17], [-4.48, 6.54, 43.16], [-3.69, 4.26, 42.03], [-5.28, 2.02, 42.03], [-4.48, 6.54, 40.58], [-2.88, 2.01, 40.59], [-5.28, 2.01, 39.21], [-3.68, 4.27, 39.21], [-2.88, 2.01, 37.84], [-4.48, 6.54, 37.84], [-3.68, 4.28, 36.47], [-5.28, 2.01, 36.47], [-4.49, 6.54, 35.07], [-2.89, 2.01, 35.11], [-5.26, 2.01, 33.76], [-3.69, 4.27, 33.76], [-2.84, 1.97, 32.28], [-4.51, 6.53, 32.37], [-3.64, 4.29, 31.04], [-5.3, 1.99, 31.08]], "largest_force_eV_per_A": 0.034}, "notes_on_the_results": {"warnings": ["The Fermi level has reached r²SCAN's own valence band, whose carriers hold it back, so the barriers are less sure. The edges are read just behind the relaxed atoms.", "A negative barrier's size isn't reliable, since the edges were corrected after the charge had settled, and the k-mesh misses the band's extremum. It means that there is little or no barrier, and that the other is about the gap."]}, "run_times": ["structure search with the learned potential PET-MAD and D3 (120 atoms): 140 s on 16 vCPUs (AMD EPYC).", "r²SCAN+rVV10 potentials and edges of a bulk crystal in our DFT code (3 atoms): 4 s on 16 vCPUs (AMD EPYC).", "HSE06 band edges of a bulk crystal in our DFT code (3 atoms): 20 s on 16 vCPUs (AMD EPYC).", "r²SCAN+rVV10 relaxation of a slab in our DFT code, 5 runs (60 to 120 atoms): 121 to 1,126 s each on 16 vCPUs (Intel Xeon).", "r²SCAN+rVV10 single point of a slab in our DFT code, 2 runs (120 atoms): 287 to 1,205 s each on 60 vCPUs (Intel Xeon).", "r²SCAN+rVV10 single point of a slab in our DFT code, 3 runs (60 atoms): 118 to 267 s each on 16 vCPUs (Intel Xeon)."]}